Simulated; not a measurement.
{"series": "Adsorption of water and the alcohols, ROH, on Si₀.₅Ge₀.₅(100)-(2×1), with one Cl on each dimer atom", "what_changes": "the group R", "about": "These values are gathered from the members' own records, and the series may have further members that aren't given here. A pair of members is compared in the methods that have both. The methods disagree on it if two put it in opposite orders, each by more than any stated margin, and it's otherwise too close to tell if one is within that margin. Signs are counted likewise. A percentage is null where the mean size is within the margin. Agreement between methods doesn't show that they're right.", "quantities": [{"quantity": "adsorption energy, in eV", "methods_and_checks": ["Plane-wave PAW DFT, with one adsorbate in a periodic slab's cell. A learned potential proposed the poses, r²SCAN+rVV10 relaxed the best, and the other functionals took its lowest structure, which they relaxed again on metals and left as it was elsewhere, so another form may be lower in them. Each value is for the lowest structure found in which the adsorbate stays whole, counted from the clean slab and the free adsorbate, and is negative for binding. A member that reacted in every start, or in effect in its lowest structure, is missing. Reactions weren't searched for and no barrier was calculated, so a member with no remark on a lower product may be only metastable too. Members can also differ in their cell, as each one's coverage shows, and unlike surfaces in their slab's thickness and in how fully they're ended."], "members": [{"member": "H2O", "note": "0.8 per nm²; hydrogen-bonded, reaching below the outermost atoms; its class is unchecked against measurements", "r²SCAN+rVV10": -0.53, "rev-vdW-DF2": -0.45, "RPBE-D3": -0.34, "HSE06-D3": -0.45, "ωB97M-V": -0.57}, {"member": "MeOH", "note": "0.8 per nm²; hydrogen-bonded; its class is unchecked against measurements", "r²SCAN+rVV10": -0.34, "rev-vdW-DF2": -0.28, "RPBE-D3": -0.18, "HSE06-D3": -0.26, "ωB97M-V": -0.39}, {"member": "EtOH", "note": "0.8 per nm²; hydrogen-bonded; its class is unchecked against measurements", "r²SCAN+rVV10": -0.38, "rev-vdW-DF2": -0.32, "RPBE-D3": -0.24, "HSE06-D3": -0.31, "ωB97M-V": -0.44}, {"member": "iPrOH", "note": "0.8 per nm²; hydrogen-bonded; its class is unchecked against measurements", "r²SCAN+rVV10": -0.32, "rev-vdW-DF2": -0.27, "RPBE-D3": -0.18, "HSE06-D3": -0.27, "ωB97M-V": -0.38}], "agreement": {"margin": 0.05, "all methods": {"on_each_member's_sign": {"agree": 4, "disagree": 0}, "on_each_pair's_order": {"agree": 3, "disagree": 0, "too_close_to_tell": 3}}, "rev-vdW-DF2 against r²SCAN+rVV10": {"on_each_member's_sign": {"agree": 4, "disagree": 0}, "on_each_pair's_order": {"agree": 3, "disagree": 0, "too_close_to_tell": 3}, "mean_difference": 0.0625, "mean_absolute_difference_as_percent_of_the_mean_size": 15.9, "mean_absolute_difference_in_changes_between_members_as_percent_of_their_mean_size": 13.4}, "RPBE-D3 against r²SCAN+rVV10": {"on_each_member's_sign": {"agree": 4, "disagree": 0}, "on_each_pair's_order": {"agree": 4, "disagree": 0, "too_close_to_tell": 2}, "mean_difference": 0.158, "mean_absolute_difference_as_percent_of_the_mean_size": 40.1, "mean_absolute_difference_in_changes_between_members_as_percent_of_their_mean_size": 25.4}, "HSE06-D3 against r²SCAN+rVV10": {"on_each_member's_sign": {"agree": 4, "disagree": 0}, "on_each_pair's_order": {"agree": 3, "disagree": 0, "too_close_to_tell": 3}, "mean_difference": 0.07, "mean_absolute_difference_as_percent_of_the_mean_size": 17.8, "mean_absolute_difference_in_changes_between_members_as_percent_of_their_mean_size": 14.9}, "ωB97M-V against r²SCAN+rVV10": {"on_each_member's_sign": {"agree": 4, "disagree": 0}, "on_each_pair's_order": {"agree": 4, "disagree": 0, "too_close_to_tell": 2}, "mean_difference": -0.0525, "mean_absolute_difference_as_percent_of_the_mean_size": 13.4, "mean_absolute_difference_in_changes_between_members_as_percent_of_their_mean_size": 10.4}}}]}